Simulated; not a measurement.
{"property": "segregation of a dopant, solute or vacancy to a planar fault", "host": "Ru", "host_structure": "hcp", "fault": "top of the slip by 1/3[-1 2 -1 0] on (1 0 -1 0)", "guest": "Be on a site of Ru", "series": ["Guests on sites of Ru at the top of the slip by 1/3[-1 2 -1 0] on (1 0 -1 0) in hcp Ru"], "definition": "A segregation energy is that of the cell with the guest at a site, less that with it at the reference, 10.2 Å from the fault's middle. A negative one means that the fault binds the guest. The crystal has slipped by 0.40 of the vector, where its energy is highest, so a negative one lowers the barrier to slip.", "method": "r²SCAN in our DFT code, with plane waves and PAW, in a fixed periodic cell of 144 sites, in which the faults lie 21 Å apart and the guest 10.1 Å from its images. The learned potential PET-MAD, which knows no charge, relaxed 15 starts, with the guest or its neighbours pushed off each site. r²SCAN relaxed every atom, from each ideal site, keeping each start's symmetry, with each atomic plane's centre held sideways. The plane waves faded out smoothly about a cutoff of 450 eV, with Gaussian smearing of 0.2 eV, and energies are taken to zero width. It was relaxed on 4×4×1 k-points, and its energy is on 6×6×2. Our DFT code's search for lower electronic states ran on each final structure, on the coarser mesh, and included magnetic ones. PBEsol and RPBE repeated the main sites as single points on r²SCAN's structures, at 360 and 360 eV. The structures were scaled by 0.996 for PBEsol and 1.011 for RPBE, which brings the pure host to that functional's own volume. As one of a random few per cent, r²SCAN's single points were repeated in VASP 6.6.1, at 520 eV and from our DFT code's moments, on the coarser mesh and with our DFT code's change to the finer one added. There is no spin–orbit coupling, and no vibration or temperature. Neighbours are listed out to 3.22 Å, or to 1.22 times the nearest one's distance if that is more.", "known_errors": "These segregation energies haven't been checked against measurements. Wider or longer cells, or denser k-meshes, moved the energies of ten substitutional solutes in nonmagnetic elemental metals by 0.005 eV (5%) on average, and at most by 0.02. Larger cells weren't tried in compounds. A search with three times the starts and no symmetry changed one of 13 cases drawn at random, none of them an interstitial, by over 0.01 eV. That was Ni in TiN, by 0.06, which can leave its site in several directions. A metal's expansion is an estimate, corrected by the finer mesh's stress and a guessed stiffness, and can differ by 0.05 Å from its relaxed structure's.", "segregation_energy_on_the_site_nearest_the_fault's_middle_eV": {"r2SCAN": -0.192, "PBEsol": -0.19, "RPBE": -0.165, "r2SCAN in VASP": -0.187}, "agreement": "The methods agree on the sign. They span 0.027, or 15% of their mean size.", "lowest_site_near_the_fault": {"height_ang": -1.73, "segregation_energy_eV": {"r2SCAN": -0.592, "PBEsol": -0.592, "RPBE": -0.541, "r2SCAN in VASP": -0.597}}, "sites": [{"height_ang": -0.83, "segregation_energy_eV": {"r2SCAN": -0.192, "PBEsol": -0.19, "RPBE": -0.165, "r2SCAN in VASP": -0.187}, "r2SCAN": {"without_the_guest": {"neighbours_ang": "1 Ru at 2.570, 4 Ru at 2.678, 2 Ru at 2.704, 2 Ru at 2.724, 2 Ru at 2.911, 2 Ru at 3.152", "bader_charge_e": 0.0}, "neighbours_ang": "1 Ru at 2.576, 2 Ru at 2.616, 1 Ru at 2.625, 1 Ru at 2.632, 3 Ru at 2.637, 1 Ru at 2.676, 2 Ru at 2.962", "move_off_the_site_ang": 0.12, "bader_charge_e": 1.37, "segregation_on_the_coarser_mesh_eV": -0.188}}, {"height_ang": -1.73, "segregation_energy_eV": {"r2SCAN": -0.592, "PBEsol": -0.592, "RPBE": -0.541, "r2SCAN in VASP": -0.597}, "r2SCAN": {"without_the_guest": {"neighbours_ang": "1 Ru at 2.570, 2 Ru at 2.589, 2 Ru at 2.639, 4 Ru at 2.678, 2 Ru at 2.704", "bader_charge_e": 0.0}, "neighbours_ang": "1 Ru at 2.496, 2 Ru at 2.555, 1 Ru at 2.623, 1 Ru at 2.628, 2 Ru at 2.646, 1 Ru at 2.652, 1 Ru at 2.699, 2 Ru at 2.704", "move_off_the_site_ang": 0.02, "bader_charge_e": 1.38, "segregation_on_the_coarser_mesh_eV": -0.605}}, {"height_ang": -3.2, "segregation_energy_eV": {"r2SCAN": -0.148}, "r2SCAN": {"without_the_guest": {"neighbours_ang": "2 Ru at 2.589, 4 Ru at 2.647, 2 Ru at 2.704, 4 Ru at 2.725", "bader_charge_e": 0.01}, "neighbours_ang": "4 Ru at 2.607, 2 Ru at 2.613, 1 Ru at 2.639, 1 Ru at 2.646, 1 Ru at 2.700, 1 Ru at 2.715, 2 Ru at 2.745", "move_off_the_site_ang": 0.09, "bader_charge_e": 1.44, "segregation_on_the_coarser_mesh_eV": -0.174}}, {"height_ang": -8.68, "segregation_energy_eV": {"r2SCAN": 0.001}, "r2SCAN": {"without_the_guest": {"neighbours_ang": "6 Ru at 2.642, 2 Ru at 2.696, 4 Ru at 2.704", "bader_charge_e": 0.0}, "neighbours_ang": "6 Ru at 2.629, 2 Ru at 2.681, 2 Ru at 2.692, 2 Ru at 2.700", "move_off_the_site_ang": 0.0, "bader_charge_e": 1.41, "segregation_on_the_coarser_mesh_eV": 0.006}}, {"height_ang": 10.25, "role": "the reference", "stands_at_eV": 0.0, "r2SCAN": {"without_the_guest": {"neighbours_ang": "6 Ru at 2.642, 6 Ru at 2.705", "bader_charge_e": 0.0}, "neighbours_ang": "6 Ru at 2.627, 2 Ru at 2.690, 4 Ru at 2.700", "move_off_the_site_ang": 0.01, "bader_charge_e": 1.41}}], "relaxation_volume_at_the_reference_from_the_cell's_pressure_r2SCAN_ang3": -2.9, "clean_fault_r2SCAN": {"energy_mJ_per_m2": 1213, "expansion_along_the_normal_ang": 0.19, "volume_for_each_site_ang3": 13.62}, "perfect_crystal_r2SCAN": {"space_group": "P6_3/mmc (194)", "unstrained_cell_to_which_the_indices_refer": {"a_ang": 2.704, "b_ang": 2.704, "c_ang": 4.263, "alpha": 90.0, "beta": 90.0, "gamma": 120.0}, "bulk_modulus_at_fixed_shape_and_sites_GPa": 338}, "structures_r2SCAN": {"about": "The atoms are those nearest the guest, in Å from it, with z along the fault's normal.", "cell_ang": [[5.409, -8.525, 0.0], [5.409, 8.525, 0.0], [0.27, 0.0, 21.272]], "at_a_height_of_-0.83_ang": ["Be 0.000 0.000 0.000", "Ru 0.278 0.000 2.561", "Ru 1.300 2.136 -0.769", "Ru 1.300 -2.136 -0.769", "Ru -1.341 0.000 -2.256", "Ru 2.628 0.000 0.140", "Ru -1.319 2.148 -0.777", "Ru -1.319 -2.148 -0.777", "Ru 1.330 0.000 -2.278", "Ru -2.673 0.000 0.127", "Ru -1.102 2.127 1.741", "Ru -1.102 -2.127 1.741", "Ru 1.637 2.164 1.777", "Ru 1.637 -2.164 1.777", "Ru -2.446 0.000 2.673", "Ru -0.008 2.127 -3.057", "Ru -0.008 -2.127 -3.057", "Ru 2.975 0.000 2.667", "Ru -0.002 4.288 0.122", "Ru -0.002 -4.288 0.122", "Ru 2.697 2.128 -3.035", "Ru 2.697 -2.128 -3.035", "Ru -2.709 -2.129 -3.038", "Ru -2.709 2.129 -3.038", "Ru 4.041 0.000 -2.226", "Ru -0.008 0.000 -4.624", "Ru -4.061 0.000 -2.235", "Ru 4.047 -2.129 -0.769", "Ru 4.047 2.129 -0.769", "Ru 0.264 2.132 4.114"], "at_the_reference": ["Be 0.000 0.000 0.000", "Ru 1.332 -2.128 0.772", "Ru 1.332 2.128 0.772", "Ru -0.001 -2.133 -1.533", "Ru -1.333 -2.127 0.772", "Ru -0.001 2.133 -1.533", "Ru -1.333 2.127 0.772", "Ru -1.357 0.000 -2.323", "Ru 1.355 0.000 -2.324", "Ru 1.342 0.000 2.342", "Ru 2.700 0.000 0.002", "Ru -1.344 0.000 2.343", "Ru -2.702 0.000 0.002", "Ru -0.001 -2.126 3.126", "Ru -0.001 2.126 3.126", "Ru 2.704 -2.136 -1.553", "Ru 2.704 2.136 -1.553", "Ru -2.706 -2.136 -1.553", "Ru -2.706 2.136 -1.553", "Ru -0.001 4.248 0.010", "Ru -0.001 -4.248 0.010", "Ru -1.351 -2.131 -3.888", "Ru -1.351 2.131 -3.888", "Ru 1.349 -2.131 -3.888", "Ru 1.349 2.131 -3.888", "Ru 4.059 -2.133 0.784", "Ru 4.059 2.133 0.784", "Ru 2.706 -2.131 3.128", "Ru 2.706 2.131 3.128", "Ru -2.707 -2.131 3.128"]}, "run_times": ["r²SCAN relaxation of the perfect crystal, in our DFT code (2 atoms): 19 s on 8 vCPUs (AMD EPYC).", "r²SCAN single points of the perfect crystal, in our DFT code (18 atoms): 277 s on 8 vCPUs (AMD EPYC).", "r²SCAN relaxations and single points along a slip, in our DFT code (18 atoms): 1,127 s on 16 vCPUs (AMD EPYC).", "a search of a guest's sites and forms on the learned potential PET-MAD (144 atoms): 56 s on 16 vCPUs (AMD EPYC).", "r²SCAN runs of the wide cell without a guest, in our DFT code, 2 runs (144 atoms): 255 to 1,258 s each on 16 vCPUs (AMD EPYC, Intel Xeon).", "r²SCAN relaxation and single point of a guest at one site, in our DFT code, 5 runs (144 atoms): 4,047 to 5,074 s each on 16 vCPUs (AMD EPYC, Intel Xeon).", "PBEsol search for the perfect crystal's volume, in our DFT code (2 atoms): 7 s on 8 vCPUs (AMD EPYC).", "PBEsol single points on r²SCAN's structures, in our DFT code, 3 runs (144 atoms): 740 to 923 s each on 16 vCPUs (AMD EPYC, Intel Xeon).", "RPBE search for the perfect crystal's volume, in our DFT code (2 atoms): 9 s on 8 vCPUs (AMD EPYC).", "RPBE single points on r²SCAN's structures, in our DFT code, 3 runs (144 atoms): 862 to 1,191 s each on 16 vCPUs (AMD EPYC, Intel Xeon)."]}